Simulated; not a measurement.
{"material": "P6₃mc Ru₇B₃(11-20) on P-1 Te₃SeO₈(001)", "family": "metals on semiconductors and insulators", "design": {"substrate": "Te3SeO8", "film": "Ru7B3", "fit": 1}, "method": "One abrupt interface between two stoichiometric slabs in vacuum, at 0 K, with the film strained to the substrate. Indices are on the axes of each space group's standard setting. Each crystal was relaxed beforehand in r²SCAN+rVV10 in VASP. The learned potential PET-MAD ranked its faces and endings, and with D3 chose the arrangement, and but for magnetic metals and some other magnets set the film's thinning and inner displacements and each slab's far face, which DFT holds as they are. r²SCAN+rVV10 in our DFT code (PAW, 480 eV, dipole correction) relaxed up to 6 Å on each side of the interface, and the same atoms of each slab alone, for up to three pairs of endings. The values are those of the pair with the highest work of separation less the cost of its two cuts, which is the potential's less what the bare slabs gain in DFT. Band edges are those of the unstrained bulk crystals in HSE06, plus any spin–orbit shift from r²SCAN in VASP, lined up by the atoms' potentials in each slab's middle, and followed to the interface along any field there.", "check_against_measurements": {"summary": "The barriers were compared with published measurements on 249 pairs, whatever face was measured and with a pair's two barriers related by its measured gap, and were 0.45 eV off for electrons and 0.53 for holes (root mean square), with the largest misses on wide gaps. Their differences between two substrates under one metal beat predicting none, though for electrons only narrowly without the gaps of over 5 eV, but those between two metals on one substrate didn't: they were 0.44 eV off against 0.38, though 70% of those measured at 0.2 eV or more had the right sign. The works were compared with those of 62 pairs, mostly from liquid drops on ceramics or glass and then raised by 28% (the median by which the solid metals' calculated surface energies exceed their liquids' measured surface tensions), and were 0.76 J/m² too high on average, most of all on nitrides, SiC and diamond, and their differences were worse than predicting none (1.04 against 0.54 J/m²). The dipole is unchecked. Where two metals' barriers were calculated to differ by 0.65 eV or more, the measured difference was typically a third of that, so a ranking of metals is the calculation's, and may not hold in real contacts. The 25 electron barriers that were calculated at 0.6 eV or less, with 1.5 eV or more for holes, were 0.5 eV too low on average. About a fifth of the library was added after this comparison: most of its magnets, ordered alloys and semimetals, every crystal of over 24 atoms, and those with Pr, Nd or a noble gas. Eleven electron barriers with those metals, seven of them Cr's, were then 0.77 eV off, or 0.43 without Cr on BN, which was 2.2 eV too low. Three more were stopped unfinished.", "properties": {"electron barrier": {"bar": "missed, with an error in a change of substrate of 0.63 eV, against a bar of 0.40 and 1.31 for predicting no change", "least_change_taken_as_resolved": "0.65 eV"}, "hole barrier": {"bar": "missed, with an error in a change of substrate of 0.80 eV, against a bar of 0.40 and 1.71 for predicting no change", "least_change_taken_as_resolved": "0.8 eV"}}, "failed": {"a barrier's change between two metals on one substrate": "an error of 0.44 eV, against a bar of 0.40 and 0.38 for predicting no change", "work of separation": "an error in a change of 1.04 J/m², against a bar of 0.45 and 0.54 for predicting no change"}}, "known_limit": "Against measurements of liquid metals on crystals with a gap, this method's works of separation did worse than predicting no change. They are those of ideal, clean faces, and can be many times the measured ones, above all on diamond, SiC and nitrides.", "warnings": ["Nothing tests how far the two crystals would react in time, or whether this interface could be grown. Other faces, endings or oxygen contents can give very different values."], "caution": "Some of these results are doubtful; see the notes after them.", "substrate": {"formula": "Te3SeO8", "space_group": "P-1", "lattice_lengths_A": [4.82, 6.884, 11.48], "face": "(001)", "cells_in_the_ending": 1, "outer_planes_before_relaxing": "SeO, O at 0.8 Å, TeO₂ at 1.5 Å, TeO₂ at 2.8 Å", "on_the_relaxed_bare_face": "each element's outermost atom lies at a depth of 0.0 Å for O, 0.2 Å for Se and 1.3 Å for Te", "hse06_gap_eV": 3.92, "r2scan_rvv10_gap_without_spin_orbit_coupling_eV": 3.23, "spin_orbit_coupling_included": true, "bare_ionisation_energy_eV": 6.85, "bare_electron_affinity_eV": 2.93}, "film": {"formula": "Ru7B3", "space_group": "P6_3mc", "lattice_lengths_A": [7.454, 7.454, 4.7], "face": "(11-20)", "cells_in_the_ending": 1, "outer_planes_before_relaxing": "Ru₃B, Ru₄B₂ at 1.4 Å, Ru₄B₂ at 2.3 Å (the cut goes through a plane of Ru₆B₂, and leaves it partly filled, with Ru₃B)", "on_the_relaxed_bare_face": "each element's outermost atom lies at a depth of 0.0 Å for B and 0.0 Å for Ru", "note": "The lattice lengths are the unstrained crystal's, and the bare levels the strained film's.", "bare_work_function_eV": 4.58}, "fit": "1 cell of Ru₇B₃(11-20) on 2 of Te₃SeO₈(001), with [0001] along [100], in 62.3 Å² and 176 atoms; the film is strained by +2.6% and +0.1% in the plane and −1.1% along its normal", "values": {"electron_barrier_eV": 1.58, "hole_barrier_eV": 2.33, "work_of_separation_J_per_m2": 1.82, "shortest_distance_across_A": 1.33, "interface_dipole_eV": 0.07}, "standard_errors": {}, "definitions": {"electron_barrier_eV": "The substrate's conduction edge less the Fermi level.", "hole_barrier_eV": "The Fermi level less the substrate's valence edge.", "work_of_separation_J_per_m2": "The energy to part the interface into two relaxed slabs, with the film still strained.", "shortest_distance_across_A": "The shortest distance between an atom of the substrate and one of the film.", "interface_dipole_eV": "How far joining raises the film's levels against the substrate's, from where a common vacuum level puts them."}, "search": ["the learned potential PET-MAD, with D3's dispersion, relaxed 48 placings of 3 pairs of endings, and has a work of separation of 1.91 J/m² for this one", "Te₃SeO₈ ends, before relaxing and in one cell of its face, in SeO, O at 0.8 Å, TeO₂ at 1.5 Å, TeO₂ at 2.8 Å", "Ru₇B₃ ends, before relaxing and in one cell of its face, in Ru₃B, Ru₄B₂ at 1.4 Å, Ru₄B₂ at 2.3 Å (the cut goes through a plane of Ru₆B₂, and leaves it partly filled, with Ru₃B)"], "other_endings": ["in the same DFT with Ru₇B₃ ending in Ru₆B₂, Ru₄B₂ at 1.4 Å, Ru₄B₂ at 2.3 Å, which ranks 0.48 J/m² behind: electron barrier 1.13 eV, hole barrier 2.79 eV, dipole +0.72 eV and work of separation 1.09 J/m², with a bare work function of 4.79 eV for Ru₇B₃ and Ru–O nearest across (its joined cell's furthest atom, of O, moved 0.84 Å)", "in the same DFT with Ru₇B₃ ending in Ru₄B₂, Ru₄B₂ at 0.9 Å, Ru₆B₂ at 2.4 Å, which ranks 0.52 J/m² behind: electron barrier 1.30 eV, hole barrier 2.61 eV, dipole +0.78 eV and work of separation 1.03 J/m², with a bare work function of 5.02 eV for Ru₇B₃ and B–O nearest across (its joined cell's furthest atom, of O, moved 1.17 Å; less sure, for the start of a reaction or of mixing)"], "bonding": "shortest distance across 1.33 Å (B–O, the film's atom first); contacts within 1.17 times their covalent radii and 0.7 Å of both atoms' shortest: B–O 1.6 per nm² at 1.33 Å, Ru–O 6.4 per nm² at 1.97–2.28 Å, Ru–Se 6.4 per nm² at 2.36–2.53 Å", "structure": {"cell_A": [[4.82, 0.0, 0.0], [-0.071, 12.923, 0.0], [0.0, 0.0, 50.4]], "symbols": "O Se O Te O O Te O O Te O O O O Te O O Te O O Te O Se O O Se O Te O O Te O O Te O O O O Te O O Te O O Te O Se O O Se O Te O O Te O O Te O O O O Te O O Te O O Te O Se O O Se O Te O O Te O O Te O O O O Te O O Te O O Te O Se O Ru Ru Ru B Ru Ru Ru Ru B B B B Ru Ru Ru Ru Ru Ru Ru Ru Ru Ru B B Ru Ru Ru Ru B B B B Ru Ru Ru Ru Ru Ru Ru Ru Ru Ru B B Ru Ru Ru Ru B B B B Ru Ru Ru Ru Ru Ru Ru Ru Ru Ru B B Ru Ru Ru Ru B B B B Ru Ru Ru Ru Ru Ru Ru B", "substrate_atoms": 96, "positions_from_the_learned_potential_A": [[1.8, 0.98, 7.05], [3.03, 2.13, 7.32], [2.15, 3.5, 7.88], [3.14, 6.08, 8.41], [4.73, 5.04, 8.45], [3.8, 1.57, 8.72], [0.9, 3.76, 9.7], [1.28, 0.81, 9.84], [2.18, 5.16, 9.96], [2.82, 1.0, 11.05], [2.34, 2.85, 11.1], [0.04, 4.71, 11.27], [1.69, 0.48, 12.52], [4.24, 2.31, 12.64], [3.73, 4.14, 12.72], [4.36, 0.02, 13.81], [0.45, 4.36, 13.91], [0.82, 1.39, 14.08], [2.76, 3.56, 15.03], [1.82, 0.09, 15.28], [0.97, 5.53, 15.33], [4.39, 1.63, 15.92], [3.5, 3.0, 16.47], [4.75, 4.16, 16.71], [1.99, 5.75, 18.22], [0.87, 0.44, 18.47], [4.79, 1.82, 19.02], [0.95, 4.38, 19.6], [2.55, 3.36, 19.65], [3.98, 6.35, 19.9], [3.54, 2.06, 20.86], [1.47, 5.55, 21.03], [0.01, 3.43, 21.13], [3.01, 5.77, 22.21], [0.12, 1.14, 22.29], [2.67, 2.97, 22.42], [1.84, 5.25, 23.73], [2.03, 0.58, 23.76], [1.52, 2.42, 23.85], [4.44, 4.71, 25.06], [2.86, 2.56, 25.24], [1.03, 6.41, 25.1], [0.31, 1.35, 26.55], [2.09, 4.78, 26.84], [3.7, 3.82, 26.56], [4.59, 5.68, 27.68], [1.09, 0.82, 27.93], [1.93, 2.26, 28.39], [4.17, 7.45, 7.05], [0.59, 8.59, 7.32], [4.52, 9.96, 7.88], [0.69, 12.54, 8.41], [2.29, 11.5, 8.45], [1.36, 8.03, 8.72], [3.28, 10.22, 9.7], [3.66, 7.27, 9.84], [4.56, 11.63, 9.96], [0.38, 7.46, 11.05], [4.71, 9.31, 11.1], [2.42, 11.17, 11.27], [4.07, 6.94, 12.52], [1.79, 8.77, 12.64], [1.29, 10.6, 12.72], [1.91, 6.48, 13.81], [2.82, 10.82, 13.91], [3.19, 7.85, 14.08], [0.31, 10.02, 15.03], [4.19, 6.55, 15.28], [3.34, 11.99, 15.33], [1.95, 8.09, 15.92], [1.05, 9.47, 16.47], [2.3, 10.62, 16.71], [4.37, 12.21, 18.22], [3.24, 6.9, 18.47], [2.34, 8.28, 19.02], [3.32, 10.84, 19.6], [0.1, 9.82, 19.65], [1.53, 12.81, 19.9], [1.1, 8.52, 20.86], [3.84, 12.02, 21.03], [2.38, 9.89, 21.13], [0.56, 12.23, 22.21], [2.5, 7.6, 22.29], [0.22, 9.43, 22.42], [4.28, 11.75, 23.72], [4.73, 7.1, 23.54], [3.7, 8.81, 23.78], [2.09, 11.2, 24.95], [0.3, 9.02, 25.22], [3.35, 12.64, 25.25], [2.64, 7.54, 25.04], [4.46, 11.47, 26.5], [1.1, 10.26, 26.45], [2.23, 12.69, 27.34], [2.46, 7.62, 27.86], [4.61, 9.34, 27.87], [2.87, 12.26, 43.27], [3.76, 2.03, 43.3], [2.68, 9.68, 43.13], [1.87, 1.22, 43.35], [3.68, 4.55, 42.03], [1.45, 2.92, 42.13], [0.52, 0.18, 42.16], [2.64, 7.17, 41.99], [1.51, 11.25, 42.06], [4.14, 8.75, 42.05], [1.64, 5.06, 41.76], [4.24, 2.56, 41.42], [0.22, 6.66, 41.3], [2.99, 0.72, 41.18], [3.84, 10.98, 41.24], [1.14, 9.3, 41.25], [2.88, 5.8, 39.81], [0.58, 1.59, 39.88], [1.32, 11.7, 39.92], [3.65, 8.58, 39.87], [2.89, 3.17, 39.86], [0.49, 4.28, 39.96], [4.22, 12.63, 39.8], [1.72, 7.66, 39.97], [3.68, 10.94, 38.54], [1.29, 9.34, 38.55], [0.47, 6.64, 38.55], [2.91, 0.75, 38.51], [1.73, 4.9, 38.29], [4.19, 2.47, 38.31], [1.72, 11.37, 37.81], [4.15, 8.93, 37.8], [0.51, 0.18, 37.6], [2.88, 7.19, 37.59], [3.72, 4.48, 37.58], [1.33, 2.89, 37.57], [2.88, 12.3, 36.23], [0.49, 7.99, 36.23], [1.31, 5.28, 36.22], [3.74, 2.09, 36.23], [2.85, 9.62, 36.23], [0.44, 10.67, 36.23], [4.17, 6.14, 36.23], [1.79, 1.23, 36.22], [3.73, 4.47, 34.87], [1.32, 2.89, 34.88], [0.51, 0.18, 34.86], [2.88, 7.19, 34.86], [1.72, 11.37, 34.64], [4.15, 8.93, 34.65], [1.77, 4.9, 34.13], [4.2, 2.47, 34.14], [0.48, 6.61, 33.93], [2.92, 0.75, 33.93], [3.7, 10.96, 33.95], [1.31, 9.34, 33.93], [2.95, 5.78, 32.55], [0.48, 1.56, 32.53], [1.21, 11.72, 32.61], [3.74, 8.6, 32.56], [2.86, 3.09, 32.54], [0.47, 4.18, 32.55], [4.12, 12.64, 32.57], [1.83, 7.65, 32.63], [3.54, 11.07, 31.27], [1.46, 9.35, 31.27], [0.58, 6.58, 31.23], [2.76, 0.73, 31.23], [1.74, 4.83, 30.85], [4.13, 2.39, 30.77], [1.71, 11.52, 30.47], [4.03, 9.11, 30.53], [0.37, 0.17, 30.27], [2.97, 7.27, 30.22], [3.76, 4.49, 30.38], [1.4, 2.79, 30.3], [0.6, 8.04, 29.2], [1.55, 5.51, 28.8], [0.15, 10.6, 29.33], [4.21, 5.98, 28.96]], "relaxed_positions_A": [[1.8, 0.98, 7.05], [3.03, 2.13, 7.32], [2.15, 3.5, 7.88], [3.14, 6.08, 8.41], [4.73, 5.04, 8.45], [3.8, 1.57, 8.72], [0.9, 3.76, 9.7], [1.28, 0.81, 9.84], [2.18, 5.16, 9.96], [2.82, 1.0, 11.05], [2.34, 2.85, 11.1], [0.04, 4.71, 11.27], [1.69, 0.48, 12.52], [4.24, 2.31, 12.64], [3.73, 4.14, 12.72], [4.36, 0.02, 13.81], [0.45, 4.36, 13.91], [0.82, 1.39, 14.08], [2.76, 3.56, 15.03], [1.82, 0.09, 15.28], [0.97, 5.53, 15.33], [4.39, 1.63, 15.92], [3.5, 3.0, 16.47], [4.75, 4.16, 16.71], [1.99, 5.75, 18.22], [0.87, 0.44, 18.47], [4.79, 1.82, 19.02], [0.95, 4.38, 19.6], [2.55, 3.36, 19.65], [3.98, 6.35, 19.9], [3.54, 2.06, 20.86], [1.47, 5.55, 21.03], [0.01, 3.43, 21.13], [3.01, 5.77, 22.21], [0.12, 1.14, 22.29], [2.67, 2.97, 22.42], [1.86, 5.25, 23.72], [2.04, 0.57, 23.68], [1.49, 2.38, 23.8], [4.51, 4.62, 25.01], [2.85, 2.53, 25.17], [1.06, 6.36, 25.11], [0.24, 1.31, 26.57], [2.13, 4.84, 26.68], [3.67, 3.76, 26.46], [4.68, 5.63, 27.75], [1.04, 0.84, 27.97], [1.88, 2.3, 28.34], [4.17, 7.45, 7.05], [0.59, 8.59, 7.32], [4.52, 9.96, 7.88], [0.69, 12.54, 8.41], [2.29, 11.5, 8.45], [1.36, 8.03, 8.72], [3.28, 10.22, 9.7], [3.66, 7.27, 9.84], [4.56, 11.63, 9.96], [0.38, 7.46, 11.05], [4.71, 9.31, 11.1], [2.42, 11.17, 11.27], [4.07, 6.94, 12.52], [1.79, 8.77, 12.64], [1.29, 10.6, 12.72], [1.91, 6.48, 13.81], [2.82, 10.82, 13.91], [3.19, 7.85, 14.08], [0.31, 10.02, 15.03], [4.19, 6.55, 15.28], [3.34, 11.99, 15.33], [1.95, 8.09, 15.92], [1.05, 9.47, 16.47], [2.3, 10.62, 16.71], [4.37, 12.21, 18.22], [3.24, 6.9, 18.47], [2.34, 8.28, 19.02], [3.32, 10.84, 19.6], [0.1, 9.82, 19.65], [1.53, 12.81, 19.9], [1.1, 8.52, 20.86], [3.84, 12.02, 21.03], [2.38, 9.89, 21.13], [0.56, 12.23, 22.21], [2.5, 7.6, 22.29], [0.22, 9.43, 22.42], [4.27, 11.78, 23.71], [4.73, 7.07, 23.52], [3.73, 8.76, 23.78], [2.04, 11.2, 24.92], [0.28, 8.99, 25.24], [3.31, 12.6, 25.24], [2.64, 7.5, 25.02], [4.41, 11.43, 26.41], [1.07, 10.25, 26.43], [2.12, 12.66, 27.38], [2.59, 7.71, 27.94], [4.65, 9.44, 27.93], [2.92, 12.29, 43.34], [3.8, 2.06, 43.37], [2.73, 9.71, 43.2], [1.91, 1.25, 43.42], [3.73, 4.58, 42.1], [1.5, 2.95, 42.2], [0.57, 0.21, 42.23], [2.69, 7.2, 42.06], [1.55, 11.29, 42.13], [4.19, 8.78, 42.12], [1.68, 5.09, 41.83], [4.29, 2.59, 41.49], [0.27, 6.7, 41.37], [3.03, 0.75, 41.25], [3.89, 11.01, 41.31], [1.18, 9.33, 41.32], [2.93, 5.83, 39.88], [0.63, 1.62, 39.95], [1.37, 11.74, 39.99], [3.7, 8.61, 39.94], [2.93, 3.2, 39.93], [0.54, 4.31, 40.03], [4.26, 12.66, 39.86], [1.77, 7.7, 40.04], [3.73, 10.97, 38.61], [1.34, 9.37, 38.62], [0.52, 6.68, 38.62], [2.96, 0.78, 38.58], [1.77, 4.93, 38.36], [4.24, 2.5, 38.38], [1.77, 11.4, 37.88], [4.2, 8.96, 37.87], [0.56, 0.22, 37.67], [2.93, 7.22, 37.66], [3.77, 4.51, 37.65], [1.38, 2.93, 37.64], [2.92, 12.34, 36.3], [0.54, 8.02, 36.3], [1.36, 5.31, 36.29], [3.79, 2.12, 36.3], [2.9, 9.65, 36.29], [0.48, 10.7, 36.3], [4.22, 6.17, 36.3], [1.84, 1.26, 36.29], [3.77, 4.51, 34.94], [1.37, 2.93, 34.95], [0.56, 0.21, 34.92], [2.93, 7.22, 34.93], [1.77, 11.4, 34.71], [4.2, 8.97, 34.72], [1.82, 4.95, 34.18], [4.25, 2.49, 34.21], [0.55, 6.68, 33.97], [2.96, 0.77, 33.96], [3.73, 10.96, 34.0], [1.32, 9.39, 33.96], [2.94, 5.85, 32.59], [0.52, 1.61, 32.6], [1.25, 11.74, 32.65], [3.81, 8.61, 32.6], [2.89, 3.11, 32.63], [0.52, 4.21, 32.61], [4.2, 12.67, 32.65], [1.87, 7.71, 32.63], [3.58, 11.11, 31.35], [1.55, 9.4, 31.31], [0.58, 6.63, 31.23], [2.82, 0.78, 31.3], [1.69, 4.87, 30.86], [4.16, 2.44, 30.81], [1.79, 11.62, 30.5], [4.08, 9.16, 30.57], [0.41, 0.25, 30.35], [3.02, 7.32, 30.31], [3.75, 4.55, 30.5], [1.44, 2.82, 30.35], [0.67, 8.13, 29.25], [1.7, 5.53, 28.81], [0.22, 10.66, 29.41], [3.84, 5.61, 28.78]], "largest_force_eV_per_A": 0.063}, "notes_on_the_results": {"warnings": ["The joined cell has rearranged, moving an atom of O in Te₃SeO₈ by 1.4 Å, and another search could end elsewhere.", "The crystals have begun to react or mix, and the values include that. These atoms have lost at least half of their shortest bonds to their own crystal, and are bonded to the other: 1 O of Te₃SeO₈ (from Se to B), 1 Se of Te₃SeO₈ (from O to Ru), 1 O of Te₃SeO₈ (from Se to Ru) and 1 Ru of Ru₇B₃ (from B to O)."]}, "run_times": ["structure search with the learned potential PET-MAD and D3 (176 atoms): 646 s on 16 vCPUs (AMD EPYC).", "r²SCAN+rVV10 potentials and edges of a bulk crystal in our DFT code (24 atoms): 10 s on 16 vCPUs (AMD EPYC).", "HSE06 band edges of a bulk crystal in our DFT code (24 atoms): 25 s on 16 vCPUs (AMD EPYC).", "r²SCAN+rVV10 relaxation of a slab in our DFT code, 7 runs (80 to 176 atoms): 120 to 1,557 s each on 16 vCPUs (Intel Xeon).", "r²SCAN+rVV10 single point of a slab in our DFT code, 3 runs (176 atoms): 360 to 414 s each on 60 vCPUs (Intel Xeon).", "r²SCAN+rVV10 single point of a slab in our DFT code, 4 runs (80 to 96 atoms): 120 to 144 s each on 16 vCPUs (AMD EPYC, Intel Xeon)."]}